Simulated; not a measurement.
{"formula": "Mn4GeSe8", "space_group": "F-43m", "property": "magnetocrystalline anisotropy and orbital moments", "method": {"name": "r²SCAN with spin–orbit coupling, by second variation with a local stand-in for r²SCAN's exchange–correlation kernel in the spins' response", "program": "dft", "known_error": "We haven't tested its orbital moments against measurements."}, "notes": ["Orbital moments are means over a site's atoms, within atomic spheres, in second variation, and positive where parallel to the atom's spin.", "The finest k-mesh has 125 points, with 162 empty bands and a smearing of 0.1 eV.", "An element's sites are numbered as they come in the structure.", "The remaining notes are on the crystal's structure and ground state.", "Without a U, r²SCAN can turn an insulating sulfide or selenide with moments into a metal, as r²SCAN did GaV₄S₈ in our tests, though most such metals had no gap in HSE06 either.", "r²SCAN can give a metal moments that are too large, or that the real one lacks, and can choose the wrong order."], "structure": {"cell": {"a": 10.528}, "sites": [["Mn", "16e", 0.3841, 0.3841, 0.3841], ["Ge", "4a", 0, 0, 0], ["Se", "16e", 0.1359, 0.1359, 0.1359], ["Se", "16e", 0.6221, 0.6221, 0.6221]], "relaxed_in": "r²SCAN", "starting_structure": "a guess, made by putting other elements into another crystal's structure, and relaxing or resizing it with learned potentials"}, "values": {"anisotropy_constant_MJ_per_m3": null, "spin_magnetisation_T": 0.6, "orbital_moments_μB": {"spins along a": {"Mn": 0.021, "Se1": 0.006, "Se2": 0.017}}}, "ground_state": {"method": "r²SCAN", "program": "dft", "energy_above_hull_meV_per_atom": 50, "magnetic_order": "ferromagnetic"}, "notes_on_the_results": {"notes": ["Spin–orbit coupling is added to the collinear state by second variation. In r²SCAN the spin moments within atomic spheres are Mn 3.80, Se1 −0.08, Se2 −0.15 μB.", "The crystal and its order are cubic, so to second order in the coupling no direction is favoured. The fourth-order constant that is left isn't calculated. In a metal it is usually some hundredths of a MJ/m³, but can be much more where an atom has a large orbital moment."]}, "run_times": {"this_property": ["r²SCAN single point with force-theorem magnetic anisotropy (13 atoms, 5×5×5 k-mesh, spin-polarised): 2.4 min on 4 vCPUs (AMD EPYC)."]}}